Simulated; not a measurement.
{"what": "One Ar atom of 25 eV hits bare Si₀.₅Ge₀.₅(100), with buckled dimers (p(2×2)), along the normal, as an ion from a plasma would", "aimed_at": "a point 0.1 Å from the middle of the widest gap between the top atoms", "series": "Other records change one of the energy, the projectile, the angle, the aim and the surface.", "method": "Born–Oppenheimer dynamics on r²SCAN forces from plane-wave PAW DFT in VASP, at a cutoff of 400 eV, with the PAW files Si_GW, Ge_d, H_GW and Ar_GW, the Γ point, Gaussian smearing of 0.08 eV and no dipole correction. Our script moved the atoms by velocity Verlet, with a varying time step. The slab was relaxed in r²SCAN, to forces of 0.04 eV/Å, and starts at rest, with no thermal or zero-point motion. The Ar arrives as a neutral atom with 25 eV far from the surface, and stands for an ion that has been neutralised on its way in. The atoms at the slab's back are on weak springs, with friction and a mass of at least 16 daltons, so that they take up the shock as a deep solid would. Atoms over 6.3 Å to the side of the first contact have a weaker friction, which takes up what would have spread sideways, unless the projectile has touched them or they're off their sites. Spin-polarised states are tried as atoms come loose. They're also tried every 70 steps while a bond is broken. If a trial's state is lower, and the atom or group that gains the moment is loose, that gets the difference back as motion, having been pulled back by too high a state. Otherwise the difference is lost. Whatever comes clear of the slab is taken out of the cell, and its energy is corrected for the rest of its way by calculating it and the slab apart. The run ends 60 fs after the last atom had 1 eV or was on its way out, or at a limit of time or steps. It goes on for up to 510 fs after the hardest collision while a halogen, or a projectile heavier than He, is driven in and most of the energy is potential, since it may then rebound. If a bond has changed, an atom other than H is over 2 Å from its place, or the slab has gained or lost an atom, it's then relaxed with its back held, which is a sudden quench.", "surface": "The slab was cut from the bulk crystal, with 7 atomic layers and an H-capped back. The lowest 2 layers and their H are held. The alloy is one random arrangement, with each layer half Ge and every dimer Si–Ge, whereas Ge gathers at a real face. For this impact it was repeated sideways, to 2 times the area. The cell is Ge₅₆Si₅₆H₃₂, over 245 Å², and 9.5 Å thick. Here only 64 atoms count as its back, and the rest are free.", "known_errors": "This is one trajectory, and no yield or mean. The first collision changes smoothly with the aim and the energy, but what leaves and what damage stays can change wholly with a shift of a few tenths of an Å, as a real surface's vibrations would bring. The surface is undamaged, where one under a plasma is soon disordered. The electrons stay in their ground state, so an ion's neutralisation energy and any heating of the electrons are left out. Along the part of its path that lies no more than 1 Å outside the slab, Lindhard and Scharff's formula puts the projectile's loss to them at 2.0 eV (8% of its energy), which is only a rough guide for so slow an atom. The usual cells' sizes and frictions were tested with the learned potential NEP89 and a ZBL repulsion, on 780 impacts of Ar at 25 to 75 eV on 13 surfaces, against cells of about 800 to 1,500 atoms, which for the amorphous ones were wider but no deeper. The projectile's fate was the same in 97%, and the energy that it kept differed by a mean 0.4% of the impact's. Where either cell lost an atom off its top, both lost as many in about 70%. The counts of broken bonds differed by 28% of their mean. This sort of impact hasn't been checked against measurements.", "depths": "Depths count down from the host's top, which is the highest atom of its own elements in the slab at rest, outside any loose molecule, and are negative above that. Bonds are judged by distance.", "first_atoms_near_the_line_of_flight_in_r²SCAN": [{"atom": "Ge", "depth_Å": 2.92, "off_the_line_by_Å": 0.51, "bonded_to": "3 Ge and 1 Si", "its_shortest_bond_Å": 2.44, "Bader_charge_e": -0.06}, {"atom": "Ge", "depth_Å": 4.31, "off_the_line_by_Å": 1.52, "bonded_to": "3 Ge and 1 Si", "its_shortest_bond_Å": 2.41, "Bader_charge_e": -0.08}, {"atom": "Si", "depth_Å": 7.2, "off_the_line_by_Å": 1.94, "bonded_to": "3 Ge and 1 Si", "its_shortest_bond_Å": 2.36, "Bader_charge_e": 0.27}, {"atom": "Ge", "depth_Å": 8.59, "off_the_line_by_Å": 0.45, "bonded_to": "2 Si and 2 H", "its_shortest_bond_Å": 1.51, "Bader_charge_e": 0.36}], "outcome_in_r²SCAN": "The Ar is reflected, and keeps 6.71 eV (26.8% of its energy). Nothing else leaves within 527 fs. Once relaxed, atoms of the slab that have moved by over 1 Å: 1 Ge and 1 Si (the deepest began 4.4 Å beneath the host's top). The furthest move is 2.50 Å. Bonds between its remaining atoms that are broken: 3 Si–Si and 3 Ge–Ge. New ones: 6 Ge–Si (2.41 to 2.43 Å). That is only a rearrangement, within 0.2 eV of the untouched slab's energy.", "the_trajectory_in_r²SCAN": {"fs": 527, "steps": 203, "the_projectile's_greatest_depth_Å": 1.75, "its_closest_approaches_Å": {"Ge": 1.64, "Si": 2.16}, "falls_to_a_lower_electronic_state": ["0.05 eV at 140 fs"], "what_came_clear": [{"what": "Ar", "through": "the top", "clear_after_fs": 168, "kinetic_energy_far_away_eV": 6.71, "degrees_from_the_normal": 18, "turned_by_degrees": 162, "cost_of_the_rest_of_its_way_when_taken_out_eV": 0.02}], "greatest_kinetic_energy_of_one_of_the_slab's_atoms_eV": {"Si": {"in_the_trajectory": 2.93, "from_a_head-on_collision_of_two_free_atoms": 24.24}, "Ge": {"in_the_trajectory": 8.1, "from_a_head-on_collision_of_two_free_atoms": 22.89}}, "where_the_energy_is_at_the_end_eV": {"the_motion_of_all_that_left": 6.71, "the_motion_of_all_that_stayed": 4.39, "potential_energy": 7.15, "taken_up_by_friction": 6.9, "lost_in_changes_of_electronic_state": 0.05, "lost_by_the_total's_error": -0.2}, "some_steps": {"columns": ["fs", "the projectile's depth, Å", "its kinetic energy, eV", "its nearest atom, Å", "the slab's kinetic energy, eV", "the potential energy, eV"], "rows": [[1.2, -2.12, 25.03, "Ge 3.89", 0.0, -0.03], [7.1, -1.47, 24.99, "Ge 3.56", 0.0, 0.02], [13.0, -0.82, 24.71, "Ge 3.04", 0.0, 0.31], [19.0, -0.17, 23.63, "Ge 2.60", 0.01, 1.4], [25.2, 0.47, 20.44, "Ge 2.26", 0.07, 4.53], [32.2, 1.11, 13.54, "Ge 1.92", 0.66, 10.85], [39.6, 1.58, 5.19, "Ge 1.64", 4.36, 15.57], [43.7, 1.69, 4.29, "Ge 1.75", 8.19, 12.54], [66.9, 1.64, 6.45, "Si 2.33", 9.79, 8.82], [107.3, 0.32, 5.72, "Si 2.89", 7.75, 11.49], [142.5, -1.54, 6.67, "Ge 3.56", 3.75, 14.02], [165.4, -2.78, 6.72, "Ge 4.18", 3.89, 13.3], [206.6, null, null, null, 4.63, 11.77], [500.4, null, null, null, 4.25, 7.6]]}}, "the_hardest_collision": {"about": "The step with the greatest force on the projectile, before anything had left. Its potential energy counts from the slab at rest and the projectile far away, and is a single point in each method on r²SCAN's structures. ", "fs": 39.6, "depth_Å": 1.58, "nearest_atom": "Ge", "distance_Å": 1.64, "r²SCAN_force_eV_per_Å": 31.2, "the_projectile's_kinetic_energy_eV": 5.19, "potential_energy_eV": {"r²SCAN": 15.56, "r²SCAN+rVV10": 15.34, "PBEsol": 14.47, "RPBE": 16.08}, "the_methods'_spread": "1.61 eV, which is 6% of the impact's energy"}, "afterwards": {"about": "The slab was relaxed in r²SCAN to forces of 0.07 eV/Å, which can leave a few tenths of an eV of strain. The lasting energy is that of this slab, and of each atom or group that was taken out, relaxed and at rest, over the untouched slab's and the free projectile's. The other methods' are single points on r²SCAN's structures. One k-point couples the damage to its periodic images, so each method's value includes +0.05 eV, by which a shifted 2×2 mesh changes r²SCAN's on the same structures.", "lasting_energy_eV (negative is downhill)": {"r²SCAN": 0.05, "r²SCAN+rVV10": 0.05, "PBEsol": 0.02, "RPBE": 0.1}, "methods_on_its_sign": "too near zero to tell", "starting_places_with_no_like_atom_within_1_Å": "1 Ge and 1 Si", "the_furthest_moves_of_over_1_Å": ["Si from -1.78 -1.66 -4.41 to -0.36 -0.26 -2.90", "Ge from -0.41 -0.31 -2.92 to -1.74 -1.62 -4.39"]}, "starting_structure": {"about": "36 atoms at and beneath the first contact, relaxed in r²SCAN. All places are in Cartesian Å, with x and y from the aim, and z from the host's top. The line of flight crosses x = y = 0 at z = -0.92.", "cell": [[11.067, 11.067, 0.0], [-11.067, 11.067, 0.0], [0.0, 0.0, 23.5]], "r²SCAN_gap_on_these_k-points_eV": 0.59, "atoms": ["Ge 4.82 -2.41 0.00", "Ge -0.05 -3.67 -0.01", "Ge -0.68 3.15 -0.06", "Si -3.78 0.58 -0.92", "Si 1.77 -5.03 -0.94", "Si 3.02 -1.01 -0.95", "Si -2.51 4.51 -0.97", "Ge 0.87 -1.83 -1.45", "Ge 3.93 -4.26 -1.46", "Ge -1.62 1.30 -1.48", "Si -4.59 3.68 -1.54", "Ge -4.54 -1.53 -1.72", "Si 3.86 1.03 -1.74", "Si -1.68 -4.52 -1.75", "Si 0.97 4.01 -1.75", "Ge -0.41 -0.31 -2.92", "Si 2.41 2.51 -2.92", "Si -3.09 -3.03 -2.97", "Ge 2.41 -3.03 -3.10", "Ge -3.14 2.50 -3.13", "Si 5.15 -0.26 -3.23", "Si -0.37 5.26 -3.23", "Si -0.37 -5.81 -3.23", "Ge 1.04 1.11 -4.31", "Ge 3.77 3.89 -4.38", "Si -1.78 -1.66 -4.41", "Si 3.81 -1.67 -4.48", "Si -1.73 3.87 -4.49", "Ge 0.97 -4.38 -4.57", "Ge -4.54 1.11 -4.58", "Ge -0.37 2.46 -5.80", "Ge 2.41 -0.28 -5.82", "Si -3.08 -0.27 -5.85", "Si -0.41 -2.96 -5.88", "Si 1.02 -1.64 -7.20", "Si -1.74 1.12 -7.20"]}, "run_times": ["r²SCAN relaxation in VASP (144 atoms): 4,425 s on 32 vCPUs (AMD EPYC).", "single points of a free atom or molecule in VASP, in several spin states (r²SCAN) (1 atoms): 32 s on 16 vCPUs (AMD EPYC).", "a leg of a r²SCAN trajectory in VASP, 6 runs (145 atoms): 5,440 to 7,786 s each on 32 vCPUs (AMD EPYC, Intel Xeon).", "single points in VASP (r²SCAN, r²SCAN+rVV10, PBEsol, RPBE), 3 runs (144 to 145 atoms): 684 to 1,728 s each on 32 vCPUs (AMD EPYC, Intel Xeon).", "single points of a free atom or molecule in VASP, in several spin states (r²SCAN, r²SCAN+rVV10, PBEsol, RPBE) (1 atoms): 54 s on 16 vCPUs (AMD EPYC).", "r²SCAN relaxation in VASP, after an impact (144 atoms): 2,321 s on 32 vCPUs (AMD EPYC).", "single point in VASP (r²SCAN), 2 runs (144 atoms): 712 to 846 s each on 32 vCPUs (AMD EPYC, Intel Xeon).", "r²SCAN single point in VASP, with Bader's charges by critic2 (144 atoms): 305 s on 32 vCPUs (AMD EPYC)."]}